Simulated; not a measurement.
{"property": "how strain changes a point defect's energies", "host": "zinc-blende GaAs", "formula": "GaAs", "defect": "As on a site of Ga paired with Mg on a site of Ga", "symbol": "As_Ga–Mg_Ga", "method": "Plane-wave PAW DFT, in a supercell of 256 sites with one k-point away from Γ, Gaussian smearing of 0.01 eV and no symmetry, at 0 K and without vibrations, dispersion or spin–orbit coupling. Each charge starts from its own lowest site, structure and spin, which a search of many sites, rebonded shapes and random moves had found in r²SCAN and HSE06, without strain and with an older build. HSE06 relaxed the atoms to 0.005 eV/Å without strain, and to 0.01 at each strain of the series. DD-r²SCAN and r²SCAN each moved the atoms again, without strain. Each method has its own lattice and elastic constants, and its cutoff's middle is 390 eV in HSE06, 450 eV in DD-r²SCAN and 450 eV in r²SCAN. DD-r²SCAN is a dielectric-dependent global hybrid on r²SCAN, whose 8.6% of exact exchange is the inverse of r²SCAN's optical permittivity. G₀W₀ gives only the slope of the host's gap, on r²SCAN's orbitals and lattice and among 6×6×6 k-points, and warned that its gap or screening isn't converged. Each relaxed cell was searched for lower electronic states, with an open shell's net spin held. A strained one starts from the unstrained structure and magnetic order, so another form may come lower under strain. Dipoles come from the stress less the perfect supercell's, averaged over the defect's own symmetry. Charged formation energies have Kumagai and Oba's correction, with r²SCAN's static permittivity and its slope in the strain. Their dipoles take the band edge's own slope, in place of the program's estimated offset.", "known_error": "Against measurements, and as a share of their mean size, HSE06 missed the volumes of 12 dopants in Si, Ge, GaAs and diamond by 20% on average, the pressure shifts of 16 levels in Si, Ge, GaAs and InP by 19%, and the traceless dipoles of 6 defects in Si and diamond by 26%, with every clear sign right. Most of those levels' shifts are largely the band's own. No other host was checked, and so no oxide or nitride.", "definitions": "Strain and stress are positive in tension. The conventional cell's a lies along x and its b in the plane of x and y, and tensors are listed as xx, yy, zz, yz, xz and xy. The elastic dipole is minus the formation energy's slope in the strain, with the atoms' chemical potentials fixed. The relaxation volume is that energy's slope in the pressure, where 1 Å³ is 6.24 meV/GPa. It's the crystal's change of volume at a fixed number of sites. An atom's listed neighbours are only its nearest, and may leave out bonds that are over about a tenth longer. A charged defect's values depend on where its electrons go, and have the Fermi level tied to the valence band's top unless they name the conduction band. Where a strain splits either edge, dipoles and slopes take its mean, while the series takes the highest valence state and the lowest conduction one. Under biaxial strain the crystal is a film on the named plane with a free face, and under uniaxial stress a bar along the named direction with free sides, both by linear elasticity. Slopes are for the printed orientation under each equivalent plane or direction. The series takes at each sign the one that lowers the energy most, as if the defect could turn. Each charge is oriented and turned by itself, so the difference of two charges' printed slopes needn't be a level's.", "notes": [], "host_crystal": {"space_group": "F-43m", "a_b_c_Å": {"HSE06": [5.684, 5.684, 5.684], "DD-r²SCAN": [5.658, 5.658, 5.658], "r²SCAN": [5.668, 5.668, 5.668]}, "volume_per_atom_Å3": {"HSE06": 22.95, "DD-r²SCAN": 22.64, "r²SCAN": 22.76}, "bulk_modulus_GPa": {"HSE06": 72, "DD-r²SCAN": 75, "r²SCAN": 72}, "elastic_constants_in_HSE06_GPa": {"C11": 117, "C12": 50, "C44": 60}, "band_gap_eV": {"HSE06": 1.28, "DD-r²SCAN": 1.4, "r²SCAN": 0.96}, "gap_under_pressure_meV_per_GPa": {"HSE06": 117.0, "DD-r²SCAN": 113.9, "r²SCAN": 110.7, "G₀W₀": 123.9}, "dipole_to_add_per_unit_charge_for_the_conduction_band_in_HSE06_eV": [8.4, 8.4, 8.4, 0.0, 0.0, 0.0]}, "states": [{"charge": 1, "net_spin_μB": 0, "structure_in_HSE06": {"point_group_within_0.04_Å": "m", "in_words": "One Mg has 4 As at 2.52 to 2.60 Å, and lies on a site of Ga, which in the perfect crystal has 4 neighbours at a mean 2.46 Å. One As has 4 As at 2.44 to 2.49 Å, and lies on a site of Ga, which in the perfect crystal has 4 neighbours at a mean 2.46 Å.", "nearest_atoms_Å": ["As -1.45 -0.04 -1.45", "Mg 1.45 0.04 1.45", "As -0.05 -1.48 -0.05", "As -2.88 -1.45 -2.88", "As 0.01 1.41 -2.84", "As -2.84 1.41 0.01", "As 2.92 1.45 -0.04", "As -0.04 1.45 2.92", "As 2.88 -1.49 2.88"]}, "Bader_charges_and_volumes_in_HSE06": "Mg +1.57 e and 6.9 Å³; As +0.04 e and 23.1 Å³; the perfect host's As -0.82 e and 29.4 Å³; the perfect host's Ga +0.82 e and 16.5 Å³", "elastic_dipole_eV": {"HSE06": [5.2, 4.8, 5.2, -0.1, 0.0, -0.1], "DD-r²SCAN": [5.6, 5.2, 5.6, -0.1, 0.0, -0.1], "r²SCAN": [5.7, 5.3, 5.7, -0.1, -0.1, -0.1]}, "relaxation_volume_Å3": {"HSE06": 11.3, "DD-r²SCAN": 11.8, "r²SCAN": 12.2}, "relaxation_volume_with_the_Fermi_level_at_the_conduction_band_Å3": {"HSE06": 30.0, "DD-r²SCAN": 30.0, "r²SCAN": 30.0}, "slopes_of_the_formation_energy": {"meV_per_%_of_biaxial_strain": {"(0 0 1), (1 0 0)": {"HSE06": -56, "DD-r²SCAN": -60, "r²SCAN": -61}, "(0 1 0)": {"HSE06": -64, "DD-r²SCAN": -68, "r²SCAN": -68}}, "meV_per_%_of_strain_under_uniaxial_stress": {"[1 1 0], [0 1 1]": {"HSE06": -26, "DD-r²SCAN": -29, "r²SCAN": -29}, "[1 -1 0], [0 1 -1]": {"HSE06": -28, "DD-r²SCAN": -31, "r²SCAN": -31}, "[1 0 -1], [1 0 1]": {"HSE06": -31, "DD-r²SCAN": -33, "r²SCAN": -33}}}}, {"charge": 0, "net_spin_μB": 1, "structure_in_HSE06": {"point_group_within_0.04_Å": "m", "in_words": "One Mg has 4 As at 2.53 to 2.58 Å, and lies on a site of Ga, which in the perfect crystal has 4 neighbours at a mean 2.46 Å. One As has 4 As at 2.48 to 2.57 Å, and lies on a site of Ga, which in the perfect crystal has 4 neighbours at a mean 2.46 Å. The largest moments, in μB, are 0.17 on As, 0.16 on As and 0.14 on As.", "nearest_atoms_Å": ["As 1.44 -0.03 1.44", "Mg -1.44 0.03 -1.44", "As 0.03 -1.50 0.03", "As -2.92 1.46 0.03", "As 2.89 -1.51 2.89", "As 0.03 1.46 -2.92", "As -2.89 -1.48 -2.89", "As 2.87 1.45 -0.09", "As -0.10 1.46 2.87"]}, "Bader_charges_and_volumes_in_HSE06": "Mg +1.57 e and 6.9 Å³; As +0.15 e and 23.5 Å³", "elastic_dipole_eV": {"HSE06": [6.2, 6.2, 6.2, -0.6, -1.2, -0.6], "DD-r²SCAN": [6.7, 6.7, 6.7, -0.7, -1.3, -0.7], "r²SCAN": [6.6, 6.6, 6.6, -0.6, -1.2, -0.6]}, "relaxation_volume_Å3": {"HSE06": 13.8, "DD-r²SCAN": 14.3, "r²SCAN": 14.6}, "slopes_of_the_formation_energy": {"meV_per_%_of_biaxial_strain": {"(0 0 1), (1 0 0)": {"HSE06": -71, "DD-r²SCAN": -77, "r²SCAN": -76}, "(0 1 0)": {"HSE06": -72, "DD-r²SCAN": -77, "r²SCAN": -75}}, "meV_per_%_of_strain_under_uniaxial_stress": {"[1 1 0], [0 1 1]": {"HSE06": -29, "DD-r²SCAN": -31, "r²SCAN": -31}, "[1 -1 0], [0 1 -1]": {"HSE06": -41, "DD-r²SCAN": -44, "r²SCAN": -43}, "[1 0 -1]": {"HSE06": -47, "DD-r²SCAN": -51, "r²SCAN": -49}, "[1 0 1]": {"HSE06": -24, "DD-r²SCAN": -25, "r²SCAN": -25}}}}, {"charge": -1, "net_spin_μB": 0, "structure_in_HSE06": {"point_group_within_0.04_Å": "m", "in_words": "One Mg has 4 As at 2.54 to 2.56 Å, and lies on a site of Ga, which in the perfect crystal has 4 neighbours at a mean 2.46 Å. One As has 4 As at 2.51 to 2.63 Å, and lies on a site of Ga, which in the perfect crystal has 4 neighbours at a mean 2.46 Å.", "nearest_atoms_Å": ["As 1.44 -0.01 1.44", "Mg -1.44 0.01 -1.44", "As 0.01 -1.51 0.01", "As -2.93 1.46 0.02", "As 0.02 1.46 -2.93", "As -2.90 -1.48 -2.90", "As 2.90 -1.57 2.90", "As 2.88 1.48 -0.17", "As -0.17 1.48 2.88"]}, "Bader_charges_and_volumes_in_HSE06": "Mg +1.57 e and 6.9 Å³; As +0.25 e and 23.6 Å³", "elastic_dipole_eV": {"HSE06": [7.7, 8.0, 7.7, -1.5, -2.3, -1.5], "DD-r²SCAN": [8.2, 8.6, 8.2, -1.5, -2.4, -1.5], "r²SCAN": [8.0, 8.4, 8.0, -1.3, -2.2, -1.3]}, "relaxation_volume_Å3": {"HSE06": 17.4, "DD-r²SCAN": 17.9, "r²SCAN": 18.0}, "relaxation_volume_with_the_Fermi_level_at_the_conduction_band_Å3": {"HSE06": -1.4, "DD-r²SCAN": -0.4, "r²SCAN": 0.3}, "slopes_of_the_formation_energy": {"meV_per_%_of_biaxial_strain": {"(0 0 1), (1 0 0)": {"HSE06": -92, "DD-r²SCAN": -98, "r²SCAN": -96}, "(0 1 0)": {"HSE06": -86, "DD-r²SCAN": -91, "r²SCAN": -88}}, "meV_per_%_of_strain_under_uniaxial_stress": {"[1 1 0], [0 1 1]": {"HSE06": -30, "DD-r²SCAN": -33, "r²SCAN": -34}, "[1 -1 0], [0 1 -1]": {"HSE06": -60, "DD-r²SCAN": -64, "r²SCAN": -61}, "[1 0 -1]": {"HSE06": -66, "DD-r²SCAN": -69, "r²SCAN": -65}, "[1 0 1]": {"HSE06": -18, "DD-r²SCAN": -21, "r²SCAN": -21}}}}], "levels": [{"transition": "(+1/0)", "above_the_valence_band_eV": {"HSE06": 0.71, "DD-r²SCAN": 0.65, "r²SCAN": 0.42}, "growth_of_its_distance_from_the_valence_band_meV_per_GPa": {"HSE06": 16, "DD-r²SCAN": 16, "r²SCAN": 15}, "growth_of_its_distance_from_the_conduction_band_meV_per_GPa": {"HSE06": 101, "DD-r²SCAN": 98, "r²SCAN": 96}}, {"transition": "(0/-1)", "above_the_valence_band_eV": {"HSE06": 1.05, "DD-r²SCAN": 1.04, "r²SCAN": 0.79}, "growth_of_its_distance_from_the_valence_band_meV_per_GPa": {"HSE06": 22, "DD-r²SCAN": 22, "r²SCAN": 21}, "growth_of_its_distance_from_the_conduction_band_meV_per_GPa": {"HSE06": 95, "DD-r²SCAN": 92, "r²SCAN": 89}}], "agreement_of_the_methods": "Each of the defect's volumes and slopes has 3 methods. Of the 26 that aren't close to zero, they differ on the sign of 1 (the volume of the charge -1 at the conduction band), and their range is a median 7% of the largest size. They agree on the order of the charges' volumes.", "series_in_HSE06": {"hydrostatic_pressure": {"volume_change_%": [-1.5, 0.0, 1.5], "pressure_GPa": [1.12, 0.0, -1.04], "band_gap_eV": [1.413, 1.285, 1.158], "charge_+1": {"change_in_formation_energy_meV": [76, 0, -74], "the_same_at_the_conduction_band_meV": [204, 0, -201], "mean_distance_from_Mg_to_its_4_nearest_As_Å": [2.534, 2.548, 2.562], "mean_distance_from_As_to_its_4_nearest_As_Å": [2.459, 2.47, 2.481]}, "charge_0": {"change_in_formation_energy_meV": [94, 0, -92], "mean_distance_from_Mg_to_its_4_nearest_As_Å": [2.533, 2.548, 2.562], "mean_distance_from_As_to_its_4_nearest_As_Å": [2.526, 2.538, 2.55]}, "charge_-1": {"change_in_formation_energy_meV": [119, 0, -118], "mean_distance_from_Mg_to_its_4_nearest_As_Å": [2.534, 2.548, 2.563], "mean_distance_from_As_to_its_4_nearest_As_Å": [2.575, 2.587, 2.599]}, "(+1/0)_above_the_valence_band_eV": [0.729, 0.711, 0.693], "(0/-1)_above_the_valence_band_eV": [1.073, 1.049, 1.023]}, "biaxial_strain_on_(0 0 1)_unless_another_is_named": {"strain_%": [-2.0, -1.0, 0.0, 1.0, 2.0], "stress_GPa": [-2.67, -1.29, 0.0, 1.2, 2.32], "volume_change_per_unit_strain": 1.15, "band_gap_eV": [1.392, 1.342, 1.285, 1.114, 0.947], "rise_of_the_valence_top_beyond_its_mean_slope_meV": [82, 39, 0, 72, 141], "what_spin–orbit_coupling_would_add_to_that_rise_meV": [1, 1, 0, -29, -48], "charge_+1": {"plane": ["(0 0 1)", "(0 0 1)", null, "(0 1 0)", "(0 1 0)"], "change_in_formation_energy_meV": [180, 91, 0, 6, 2], "the_same_at_the_conduction_band_meV": [287, 148, 0, -165, -335], "mean_distance_from_Mg_to_its_4_nearest_As_Å": [2.527, 2.537, 2.548, 2.56, 2.573], "mean_distance_from_As_to_its_4_nearest_As_Å": [2.452, 2.461, 2.47, 2.477, 2.485]}, "charge_0": {"plane": ["(0 0 1)", "(0 0 1)", null, "(0 1 0)", "(0 1 0)"], "change_in_formation_energy_meV": [122, 66, 0, -77, -162], "mean_distance_from_Mg_to_its_4_nearest_As_Å": [2.527, 2.537, 2.548, 2.559, 2.572], "mean_distance_from_As_to_its_4_nearest_As_Å": [2.517, 2.527, 2.538, 2.545, 2.553]}, "charge_-1": {"plane": ["(0 1 0)", "(0 1 0)", null, "(0 0 1)", "(0 0 1)"], "change_in_formation_energy_meV": [59, 40, 0, -171, -351], "mean_distance_from_Mg_to_its_4_nearest_As_Å": [2.527, 2.537, 2.548, 2.559, 2.57], "mean_distance_from_As_to_its_4_nearest_As_Å": [2.569, 2.579, 2.587, 2.596, 2.605]}, "(+1/0)_above_the_valence_band_eV": [0.653, 0.686, 0.711, 0.629, 0.547], "(0/-1)_above_the_valence_band_eV": [0.986, 1.022, 1.049, 0.954, 0.859]}, "uniaxial_stress_along_[1 1 0]_unless_another_is_named": {"strain_%": [-1.0, 0.0, 1.0], "stress_GPa": [-1.25, 0.0, 1.19], "volume_change_per_unit_strain": 0.56, "band_gap_eV": [1.27, 1.285, 1.2], "rise_of_the_valence_top_beyond_its_mean_slope_meV": [59, 0, 34], "what_spin–orbit_coupling_would_add_to_that_rise_meV": [-24, 0, -7], "charge_+1": {"direction": ["[1 1 0]", null, "[1 0 -1]"], "change_in_formation_energy_meV": [84, 0, 2], "the_same_at_the_conduction_band_meV": [69, 0, -83], "mean_distance_from_Mg_to_its_4_nearest_As_Å": [2.543, 2.548, 2.554], "mean_distance_from_As_to_its_4_nearest_As_Å": [2.466, 2.47, 2.474]}, "charge_0": {"direction": ["[1 0 1]", null, "[1 0 -1]"], "change_in_formation_energy_meV": [20, 0, -53], "mean_distance_from_Mg_to_its_4_nearest_As_Å": [2.543, 2.548, 2.554], "mean_distance_from_As_to_its_4_nearest_As_Å": [2.535, 2.538, 2.542]}, "charge_-1": {"direction": ["[1 0 1]", null, "[1 0 -1]"], "change_in_formation_energy_meV": [-45, 0, -111], "mean_distance_from_Mg_to_its_4_nearest_As_Å": [2.545, 2.548, 2.556], "mean_distance_from_As_to_its_4_nearest_As_Å": [2.583, 2.587, 2.589]}, "(+1/0)_above_the_valence_band_eV": [0.648, 0.711, 0.657], "(0/-1)_above_the_valence_band_eV": [0.983, 1.049, 0.991]}}, "run_times": ["HSE06 relaxation and search for lower states of the perfect supercell, in the DFT code (256 atoms): 90 s on one H200.", "HSE06 relaxation and search for lower states, in the DFT code, 3 runs (256 atoms): 104 to 151 s each on one H100.", "HSE06 relaxations and searches for lower states under strain of the perfect supercell, in the DFT code, 6 runs (256 atoms): 164 to 315 s each on one H200.", "HSE06 relaxations and searches for lower states under strain, in the DFT code, 3 runs (256 atoms): 731 to 794 s each on one H100.", "DD-r²SCAN relaxation and search for lower states of the perfect supercell, in the DFT code (256 atoms): 122 s on one H200.", "DD-r²SCAN relaxation and search for lower states, in the DFT code, 3 runs (256 atoms): 132 to 188 s each on one H100.", "r²SCAN relaxation and search for lower states of the perfect supercell, in the DFT code (256 atoms): 281 s on 32 vCPUs (AMD EPYC).", "r²SCAN relaxation and search for lower states, in the DFT code, 3 runs (256 atoms): 570 to 2,070 s each on 32 vCPUs (AMD EPYC 9755)."]}